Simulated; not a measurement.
{"reaction": "Nb(CH3)3Cl2 + N2H4 → Nb(NH2NH)(CH3)3Cl + HCl", "what": "Protolysis in the gas: the NH2NH of N2H4 takes the place of Cl on Nb, and that leaves with its H.", "about": "One reaction of two uncharged molecules in the gas. The first is a precursor for atomic layer or chemical vapour deposition, a fragment of one or the product of its earlier exchanges, and the other a co-reactant, etchant, by-product or radical that it may meet. Such reactions run where doses overlap, and are only analogues of those on a surface. The reaction was listed by rule, so the same pair may react faster in another way, and its molecules may never have been made. Each is taken as a monomer, though some, such as BH3 and many of Al's, dimerise. Formulas show which atoms are joined, and no multiple bonds.", "method": {"program": "PySCF 2.15.1, in Gaussian basis sets with density fitting. Elements beyond Kr have scalar-relativistic core potentials, and lighter ones no relativity.", "search": "The learned potential OrbMol-v2 searched each molecule's shapes, conformers and spins. It sought the path from random guesses with the bonds half made, and by drawing the free molecules together, and followed each saddle down on both sides. Isomers of one complex are taken to interconvert freely.", "structures": "The lowest few forms of each molecule and the lowest path's saddles were relaxed in ωB97X-D3(BJ), in def2-TZVP with def2-SVP on C and H. So were that path's intermediates, and the reactants' complex and the deepest one where the potential binds them by over 34 kJ/mol, in one whole spin. That functional also gave the harmonic vibrations (by finite differences), the dipoles, the Mayer bond orders and the Hirshfeld charges, whose free atoms are spherical, spin-restricted Hartree–Fock ones.", "energies": "Single points on those structures in def2-TZVPD, with no counterpoise correction. ωB97M-V is the main method, and each molecule has the spin that is lowest in it. Open shells are unrestricted, and so is a singlet saddle, pair's complex or molecule with a partly filled d shell, where ωB97X-D3(BJ) finds that lower. Those states were tested for stability only in that functional, from which the others start. The d⁰ molecules of Cr, Ru and Os were tested too, unless a doubt says otherwise, but are taken as open shells only where all four functionals prefer that by 8 kJ/mol or more, since exact exchange favours it. Other singlet molecules are restricted and untested. r²SCAN has no exact exchange, and usually puts barriers too low. Spin–orbit coupling is left out, but for the levels of free O, OH and halogen atoms, which are from separate first-order PBE0 runs in our DFT code.", "CCSD(T)": "On restricted Hartree–Fock orbitals with a frozen core, in def2-TZVPP, plus MP2's change on going to def2-QZVPP. It isn't extrapolated to a complete basis. Transition metals' outer s and p shells, and the d shells of Ga to Br and In to I, are correlated in these valence bases with no counterpoise correction, which overbinds their saddles and complexes (by up to 26 kJ/mol, or 39%, in a few tests in MP2).", "thermal_terms": "Ideal gases at 1 bar, of rigid rotors with unscaled harmonic vibrations, each in one conformer. The entropy of modes under about 100 cm⁻¹ is damped by Grimme's formula. All the methods share these terms.", "rates": "Transition-state theory from the free reactants over each saddle, with Eckart's tunnelling. That is in series with their meeting, as hard spheres 5 Å across, and with the products' parting, by detailed balance with such a meeting (or for a single product, with its falling apart at kT/h). They're forward rates, in the limit of high pressure, with any complex in a steady state. An error of 10 kJ/mol changes one eightfold at 300 °C. The shared entropies' error can be tenfold too, and isn't in the spread."}, "known_errors": ["Against measurements on small molecules, ωB97M-V missed three of our five marks. Its reaction enthalpies are off by 7 kJ/mol on average (8%) in 27 cases with no transition metal, which passed, and by 20 (24%) in 14 with one, which missed. Its 16 rates of abstraction are off threefold on average, which passed. Its 12 other rates are off twentyfold, and their changes between like cases by 106%, which missed. The worst are its only two of transition metals: Ti(NMe2)4 with NH3 is ten million times too slow, for no known reason, and Fe(CO)4 with H2, which changes spin, 20,000 times too fast. Its 20 activation energies are off by 7 kJ/mol (42%), which missed. In that order CCSD(T), which lacks that Ti case, is off by 6%, 16%, elevenfold, eightfold and 21%. Four more cases have no calculated rate. Nearly all the rates are of silanes and germanes, and none is of Mo, W, Ru, Rh or Ir, nor of an exchange between centres, a silylation, an addition to an oxo or a transfer of O.", "In 47 random cases with a rate, most of them small, a separate search from other random starts gave one over ten times higher in 1 (2%), by 300,000 times, and over ten times lower in 2.", "DFT refines only the potential's lowest saddle for a stage, unless that fails. "], "molecules": {"Nb(CH3)3Cl2": {"spin": "singlet", "reacting_bonds": ["Nb–Cl 2.32 Å, order 1.15"], "charges_e": ["Nb +0.79"], "dipole_D": 0.05, "symmetry_number": 6}, "N2H4": {"spin": "singlet", "reacting_bonds": ["H–N 1.02 Å, order 0.99"], "dipole_D": 2.04, "symmetry_number": 2}, "Nb(NH2NH)(CH3)3Cl": {"spin": "singlet", "reacting_bonds": ["Nb–N 1.95 Å, order 0.89; summed over that group's 2 donor atoms, 1.31"], "charges_e": ["Nb +0.76"], "dipole_D": 6.52, "symmetry_number": 1}, "HCl": {"spin": "singlet", "reacting_bonds": ["H–Cl 1.28 Å, order 0.99"], "dipole_D": 1.26, "symmetry_number": 1}}, "reaction_enthalpy_at_298_K_kJ_mol": {"ωB97M-V": 6.9, "PW6B95-D3(BJ)": 9.5, "PBE0-D3(BJ)": 10.8, "r²SCAN-D4": 10.0, "CCSD(T)": -1.4, "range": "12.2 kJ/mol, of values near zero", "signs": "too near zero to tell"}, "of_which_zero_point_kJ_mol": -7.5, "reaction_entropy_at_298_K_J_mol_K": -32.4, "ωB97M-V_reaction_free_energy_at_1_bar_kJ_mol": {"100 °C": 18.2, "200 °C": 20.2, "300 °C": 21.7, "400 °C": 23.0}, "paths": [{"whole_spin": "singlet", "tries": 194, "path": "The lowest that one search found. A lower one may exist.", "another_search": "Those tries were in two searches, of which the other gave a path that DFT didn't confirm whole.", "stages": [{"saddle_between": "the reactants' complex and the products' complex, by descents in DFT", "imaginary_mode_cm-1": "591i", "enthalpy_over_the_free_reactants_at_298_K_kJ_mol": {"ωB97M-V": 28.4, "PW6B95-D3(BJ)": 32.8, "PBE0-D3(BJ)": 19.4, "r²SCAN-D4": 17.1, "CCSD(T)": 26.4, "range": "15.7 kJ/mol, 63% of their mean size", "signs": "agree"}, "of_which_zero_point_kJ_mol": -5.1, "entropy_at_298_K_J_mol_K": -177.5, "parting": ["Nb–Cl 3.74 Å, order 0.09", "H–N 1.35 Å, order 0.32"], "forming": ["Nb–N 2.08 Å, order 0.74; summed over that group's 2 donor atoms, 1.25", "H–Cl 1.49 Å, order 0.63"], "charge_on_the_first_reactants_atoms_e": -0.26, "structure_Å": "Nb 0.00 0.00 0.00; C 0.34 0.38 -2.09; H -0.62 0.65 -2.57; H 0.80 -0.47 -2.61; H 1.01 1.25 -2.18; C 1.99 -0.88 -0.22; H 2.77 -0.11 -0.33; H 2.08 -1.59 -1.05; H 2.18 -1.43 0.72; C 0.99 1.00 1.60; H 1.63 0.30 2.17; H 0.21 1.40 2.26; H 1.59 1.83 1.20; Cl -1.36 1.93 -0.14; Cl -0.64 -2.19 2.96; N -1.58 -1.25 0.52; H -1.38 -1.61 1.80; H -2.51 -1.30 0.11; N -0.62 -2.10 -0.10; H -0.28 -2.80 0.57; H -0.89 -2.51 -0.98"}], "lowest_complexes_found": [{"what": "the reactants' complex", "enthalpy_over_the_free_reactants_at_298_K_kJ_mol": {"ωB97M-V": -67.2, "PW6B95-D3(BJ)": -60.3, "PBE0-D3(BJ)": -56.3, "r²SCAN-D4": -55.1, "range": "12.1 kJ/mol, 20% of their mean size", "signs": "agree"}, "entropy_at_298_K_J_mol_K": -194.0, "parting": ["Nb–Cl 2.47 Å, order 0.84", "H–N 1.01 Å, order 0.93"], "forming": ["Nb–N 2.30 Å, order 0.36; summed over that group's 2 donor atoms, 0.73", "H–Cl 2.65 Å, order 0.02"], "charge_on_the_first_reactants_atoms_e": -0.38}]}], "rates": {"caution": "Some of these results are doubtful; see the notes after them.", "°C": [100, 200, 300, 400], "log10_rate_constant_cm3_per_molecule_and_s": {"ωB97M-V": [-19.5, -18.5, -17.8, -17.2], "PW6B95-D3(BJ)": [-20.1, -19.0, -18.1, -17.5], "PBE0-D3(BJ)": [-18.3, -17.5, -16.9, -16.5], "r²SCAN-D4": [-17.9, -17.2, -16.7, -16.3], "CCSD(T)": [-19.2, -18.3, -17.6, -17.0], "range": [2.2, 1.8, 1.4, 1.2]}, "ωB97M-V_log10_chance_per_collision": [-10.1, -9.2, -8.5, -7.9], "ωB97M-V_limited_at_300_°C_by": "a saddle", "ωB97M-V_tunnelling_factor_at_the_highest_saddle": [1.3, 1.2, 1.1, 1.1], "notes_on_the_results": {"caution": ["The other search's path has no rate, and may lie lower, so the real rate may be far higher than the one given."]}}, "doubts": ["Some of these results are doubtful; see the notes after them."], "notes_on_the_results": {"doubts": ["DFT didn't confirm the potential's lowest saddle for a stage of the singlet path, so the one given is from its next, which was up to 39 kJ/mol higher.", "Only one of the two searches found the lowest saddle on the potential, which isn't the one here, and it found no other near it. So this pair's saddles are easily missed, and a far lower one may exist.", "The other search's path has no rate, and may lie lower, so the real rate may be far higher than the one given."]}, "run_times": ["search over shapes, conformers and spins, with the learned potential OrbMol-v2, 4 runs (2 to 19 atoms): 10 to 45 s each on 4 vCPUs (AMD EPYC, Intel Xeon).", "ωB97X-D3(BJ) relaxations and vibrations, and single points in four functionals, in PySCF, 2 runs (15 to 19 atoms): 662 to 2,053 s each on 8 vCPUs (AMD EPYC).", "ωB97X-D3(BJ) relaxations and vibrations, and single points in four functionals, in PySCF, 2 runs (2 to 6 atoms): 8 to 35 s each on 4 vCPUs (AMD EPYC).", "search for a reaction's path, with the learned potential OrbMol-v2, 2 runs (21 atoms): 1,393 to 1,462 s each on 16 vCPUs (AMD EPYC).", "ωB97X-D3(BJ) saddle search and vibrations, and single points in four functionals, in PySCF, 3 runs (21 atoms): 3,252 to 8,086 s each on 8 vCPUs (AMD EPYC).", "ωB97X-D3(BJ) relaxation of a complex, its vibrations, and single points in four functionals, in PySCF, 3 runs (21 atoms): 2,120 to 2,569 s each on 8 vCPUs (AMD EPYC, Intel Xeon).", "CCSD(T) in a triple-zeta basis, and MP2 in that and a quadruple-zeta one, in PySCF, 2 runs (19 to 21 atoms): 3,290 to 7,761 s each on 32 vCPUs (AMD EPYC).", "CCSD(T) in a triple-zeta basis, and MP2 in that and a quadruple-zeta one, in PySCF (15 atoms): 2,659 s on 16 vCPUs (Intel Xeon).", "CCSD(T) in a triple-zeta basis, and MP2 in that and a quadruple-zeta one, in PySCF, 2 runs (2 to 6 atoms): 4 to 22 s each on 4 vCPUs (AMD EPYC)."]}